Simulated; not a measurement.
{"formula": "Ca3Ge2N2", "space_group": "P2_1/m", "property": "Bader charges", "method": {"name": "r²SCAN, with Bader's analysis of the density", "program": "our DFT code", "known_error": "In our tests on over 100 crystals, our DFT code's and VASP's mean charges of an element differed by 0.01 e in the median, and by about 0.3 e at most, in perchlorates, where our DFT code's match a calculation with all the electrons."}, "notes": ["Sites are numbered by element in the order of the structure's list, and are given only where an element's atoms differ by 0.05 e or more.", "A Bader charge is not an oxidation state: in a salt it's usually smaller, and in an alloy it also counts how the atoms share the space.", "Our own script averages the atoms' charges, and gives any maximum of the density on a bond between two like atoms of a non-metal or metalloid to those atoms.", "Electrons between the atoms, as in an electride, count as an atom's unless the density has a maximum there."], "structure": {"cell": {"a": 8.511, "b": 3.676, "c": 9.132, "beta": 111.51}, "sites": [["Ca", "2e", 0.0119, 0.25, 0.1663], ["Ca", "2e", 0.6269, 0.25, 0.8502], ["Ca", "2e", 0.8243, 0.25, 0.4468], ["Ge", "2e", 0.27, 0.25, 0.85], ["Ge", "2e", 0.4083, 0.25, 0.4422], ["N", "2e", 0.0688, 0.25, 0.6725], ["N", "2e", 0.1867, 0.25, 0.0149]], "relaxed_in": "r²SCAN", "starting_structure": "a guess, made by putting other elements into another crystal's structure, and relaxing or resizing it with learned potentials"}, "values": {"mean_charges_e": {"Ca": 1.43, "Ge": -0.33, "N": -1.83}, "charges_of_unlike_sites_e": {"Ge1": 0.29, "Ge2": -0.95}, "mean_basin_volumes_Å3": {"Ca": 13.8, "Ge": 27.8, "N": 18.0}}, "ground_state": {"method": "r²SCAN", "program": "our DFT code", "energy_above_hull_meV_per_atom": 22, "magnetic_order": "none"}, "run_times": {"this_property": ["Our DFT code, r²SCAN single point with Bader charges (14 atoms, 350 k-points): 14 s on 16 vCPUs (AMD EPYC)."]}}